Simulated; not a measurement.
{"series": "The 180° wall on (010), with the tetragonal pattern kept and the polar layers in register, moving so that each oxygen stays within its own tetrahedron of cations, in Hf₀.₅Zr₀.₅O₂ (ordered, in planes that alternate along c), with Al in place of Hf, with a charge of −1, at (0, 0, 0) of the non-polar parent's cell", "what_changes": "the biaxial strain", "about": "These values are gathered from the members' own records, and the series may have further members that aren't given here. A pair of members is compared in the methods that have both. The methods disagree on it if two put it in opposite orders, each by more than any stated margin, and it's otherwise too close to tell if one is within that margin. Signs are counted likewise. A percentage is null where the mean size is within the margin. Agreement between methods doesn't show that they're right.", "quantities": [{"quantity": "the defect's binding energy to the wall, in eV", "methods_and_checks": ["Plane-wave PAW DFT at 0 K in the DFT code. The structures are r²SCAN+rVV10's, and the other methods are single points on those, scaled to their own lattices. No measured binding energy was found. In cells of 1.5 to 2.25 times the area, those of 54 cases in wurtzites changed on average by 7% of their mean size (one more took another form), three in PbTiO₃ by 27% and nine in HfO₂ by 23%."], "members": [{"member": "−2%", "note": "From 1 of its places the wall left the range, or distant rows reversed.", "r²SCAN+rVV10": 0.329, "r²SCAN": 0.368, "PBEsol": 0.3, "LDA": 0.25, "HSE06": 0.346}, {"member": "−1%", "note": "At 2 of its places the flat wall was no minimum, and all or part of it moved with no barrier. At its lowest place the wall is partway through a step. Holding it there costs more for a larger area, so the binding depends on the defects' spacing.", "r²SCAN+rVV10": 0.364, "r²SCAN": 0.352, "PBEsol": 0.354, "LDA": 0.447, "HSE06": 0.356}, {"member": "0%", "note": "At 2 of its places the flat wall was no minimum, and all or part of it moved with no barrier. At its lowest place the wall is partway through a step. Holding it there costs more for a larger area, so the binding depends on the defects' spacing.", "r²SCAN+rVV10": 0.382, "r²SCAN": 0.357, "PBEsol": 0.332, "LDA": 0.428, "HSE06": 0.336}, {"member": "+1%", "note": "From 2 of its places all or part of the flat wall leant or moved, as it relaxed or in the search for lower forms. At its lowest place the wall is partway through a step. Holding it there costs more for a larger area, so the binding depends on the defects' spacing.", "r²SCAN+rVV10": 0.356, "r²SCAN": 0.39, "PBEsol": 0.354, "LDA": 0.388, "HSE06": 0.402}], "agreement": {"margin": 0.02, "all methods": {"on_each_member's_sign": {"agree": 4, "disagree": 0}, "on_each_pair's_order": {"agree": 1, "disagree": 2, "too_close_to_tell": 3}}, "r²SCAN against r²SCAN+rVV10": {"on_each_member's_sign": {"agree": 4, "disagree": 0}, "on_each_pair's_order": {"agree": 1, "disagree": 1, "too_close_to_tell": 4}, "mean_difference": 0.009, "mean_absolute_difference_as_percent_of_the_mean_size": 7.7, "mean_absolute_difference_in_changes_between_members_as_percent_of_their_mean_size": 142.5}, "PBEsol against r²SCAN+rVV10": {"on_each_member's_sign": {"agree": 4, "disagree": 0}, "on_each_pair's_order": {"agree": 3, "disagree": 1, "too_close_to_tell": 2}, "mean_difference": -0.0228, "mean_absolute_difference_as_percent_of_the_mean_size": 6.4, "mean_absolute_difference_in_changes_between_members_as_percent_of_their_mean_size": 97.6}, "LDA against r²SCAN+rVV10": {"on_each_member's_sign": {"agree": 4, "disagree": 0}, "on_each_pair's_order": {"agree": 4, "disagree": 0, "too_close_to_tell": 2}, "mean_difference": 0.0205, "mean_absolute_difference_as_percent_of_the_mean_size": 16.8, "mean_absolute_difference_in_changes_between_members_as_percent_of_their_mean_size": 299.4}, "HSE06 against r²SCAN+rVV10": {"on_each_member's_sign": {"agree": 4, "disagree": 0}, "on_each_pair's_order": {"agree": 1, "disagree": 1, "too_close_to_tell": 4}, "mean_difference": 0.00225, "mean_absolute_difference_as_percent_of_the_mean_size": 8.2, "mean_absolute_difference_in_changes_between_members_as_percent_of_their_mean_size": 180.2}}}, {"quantity": "the highest climb to pass the defect, in the harder direction, less the clean wall's barrier, in eV", "methods_and_checks": ["Plane-wave PAW DFT at 0 K in the DFT code. The structures are r²SCAN+rVV10's, and the other methods are single points on those, scaled to their own lattices. These barriers are for a periodic cell, and none has been checked against a measurement. In AlN eight defects' effects on one changed by 100% of their mean size, on average, in a cell of twice the area."], "members": [{"member": "−1%", "note": "At 2 of its places the flat wall was no minimum, and all or part of it moved with no barrier. At its lowest place the wall is partway through a step. Holding it there costs more for a larger area, so the binding depends on the defects' spacing. The LDA's value may leave out a well halfway through the step.", "r²SCAN+rVV10": 0.364, "r²SCAN": 0.353, "PBEsol": 0.354, "LDA": 0.448, "HSE06": 0.357}, {"member": "0%", "note": "At 2 of its places the flat wall was no minimum, and all or part of it moved with no barrier. At its lowest place the wall is partway through a step. Holding it there costs more for a larger area, so the binding depends on the defects' spacing. The LDA's value may leave out a well halfway through the step.", "r²SCAN+rVV10": 0.382, "r²SCAN": 0.357, "PBEsol": 0.332, "LDA": 0.428, "HSE06": 0.336}, {"member": "+1%", "note": "From 2 of its places all or part of the flat wall leant or moved, as it relaxed or in the search for lower forms. At its lowest place the wall is partway through a step. Holding it there costs more for a larger area, so the binding depends on the defects' spacing. The LDA's value may leave out a well halfway through the step.", "r²SCAN+rVV10": 0.356, "r²SCAN": 0.392, "PBEsol": 0.354, "LDA": 0.389, "HSE06": 0.403}], "agreement": {"margin": 0.02, "all methods": {"on_each_member's_sign": {"agree": 3, "disagree": 0}, "on_each_pair's_order": {"agree": 0, "disagree": 2, "too_close_to_tell": 1}}, "r²SCAN against r²SCAN+rVV10": {"on_each_member's_sign": {"agree": 3, "disagree": 0}, "on_each_pair's_order": {"agree": 0, "disagree": 1, "too_close_to_tell": 2}, "mean_difference": 0.0, "mean_absolute_difference_as_percent_of_the_mean_size": 6.5, "mean_absolute_difference_in_changes_between_members_as_percent_of_their_mean_size": null}, "PBEsol against r²SCAN+rVV10": {"on_each_member's_sign": {"agree": 3, "disagree": 0}, "on_each_pair's_order": {"agree": 0, "disagree": 1, "too_close_to_tell": 2}, "mean_difference": -0.0207, "mean_absolute_difference_as_percent_of_the_mean_size": 5.6, "mean_absolute_difference_in_changes_between_members_as_percent_of_their_mean_size": null}, "LDA against r²SCAN+rVV10": {"on_each_member's_sign": {"agree": 3, "disagree": 0}, "on_each_pair's_order": {"agree": 1, "disagree": 0, "too_close_to_tell": 2}, "mean_difference": 0.0543, "mean_absolute_difference_as_percent_of_the_mean_size": 14.8, "mean_absolute_difference_in_changes_between_members_as_percent_of_their_mean_size": null}, "HSE06 against r²SCAN+rVV10": {"on_each_member's_sign": {"agree": 3, "disagree": 0}, "on_each_pair's_order": {"agree": 0, "disagree": 1, "too_close_to_tell": 2}, "mean_difference": -0.002, "mean_absolute_difference_as_percent_of_the_mean_size": 9.1, "mean_absolute_difference_in_changes_between_members_as_percent_of_their_mean_size": null}}}]}